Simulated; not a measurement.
{"material": "P6₃/mcm Zr₅Si₃(0001) on R-3c Al₂O₃(0001)", "family": "metals on semiconductors and insulators", "design": {"substrate": "Al2O3", "film": "Zr5Si3", "fit": 1}, "method": "One abrupt interface between two stoichiometric slabs in vacuum, at 0 K, with the film strained to the substrate. Indices are on the axes of each space group's standard setting. Each crystal was relaxed beforehand in r²SCAN+rVV10 in VASP. The learned potential PET-MAD ranked its faces and endings, and with D3 chose the arrangement, and but for magnetic metals and some other magnets set the film's thinning and inner displacements and each slab's far face, which DFT holds as they are. r²SCAN+rVV10 in our DFT code (PAW, 480 eV, dipole correction) relaxed up to 6 Å on each side of the interface, and the same atoms of each slab alone, for up to three pairs of endings. The values are those of the pair with the highest work of separation less the cost of its two cuts, which is the potential's less what the bare slabs gain in DFT. Band edges are those of the unstrained bulk crystals in HSE06, plus any spin–orbit shift from r²SCAN in VASP, lined up by the atoms' potentials in each slab's middle, and followed to the interface along any field there.", "check_against_measurements": {"summary": "The barriers were compared with published measurements on 249 pairs, whatever face was measured and with a pair's two barriers related by its measured gap, and were 0.45 eV off for electrons and 0.53 for holes (root mean square), with the largest misses on wide gaps. Their differences between two substrates under one metal beat predicting none, though for electrons only narrowly without the gaps of over 5 eV, but those between two metals on one substrate didn't: they were 0.44 eV off against 0.38, though 70% of those measured at 0.2 eV or more had the right sign. The works were compared with those of 62 pairs, mostly from liquid drops on ceramics or glass and then raised by 28% (the median by which the solid metals' calculated surface energies exceed their liquids' measured surface tensions), and were 0.76 J/m² too high on average, most of all on nitrides, SiC and diamond, and their differences were worse than predicting none (1.04 against 0.54 J/m²). The dipole is unchecked. Where two metals' barriers were calculated to differ by 0.65 eV or more, the measured difference was typically a third of that, so a ranking of metals is the calculation's, and may not hold in real contacts. The 25 electron barriers that were calculated at 0.6 eV or less, with 1.5 eV or more for holes, were 0.5 eV too low on average. About a fifth of the library was added after this comparison: most of its magnets, ordered alloys and semimetals, every crystal of over 24 atoms, and those with Pr, Nd or a noble gas. Eleven electron barriers with those metals, seven of them Cr's, were then 0.77 eV off, or 0.43 without Cr on BN, which was 2.2 eV too low. Three more were stopped unfinished.", "properties": {"electron barrier": {"bar": "missed, with an error in a change of substrate of 0.63 eV, against a bar of 0.40 and 1.31 for predicting no change", "least_change_taken_as_resolved": "0.65 eV"}, "hole barrier": {"bar": "missed, with an error in a change of substrate of 0.80 eV, against a bar of 0.40 and 1.71 for predicting no change", "least_change_taken_as_resolved": "0.8 eV"}}, "failed": {"a barrier's change between two metals on one substrate": "an error of 0.44 eV, against a bar of 0.40 and 0.38 for predicting no change", "work of separation": "an error in a change of 1.04 J/m², against a bar of 0.45 and 0.54 for predicting no change"}}, "known_limit": "Against measurements of liquid metals on crystals with a gap, this method's works of separation did worse than predicting no change. They are those of ideal, clean faces, and can be many times the measured ones, above all on diamond, SiC and nitrides. Our DFT code often warns that a k-mesh, which is shifted off Γ, lacks the crystal's symmetry. For 107 bulk crystals with that warning, the HSE06 gaps were within 0.1 eV of VASP's. Its effect on the slabs is untested.", "warnings": ["Nothing tests how far the two crystals would react in time, or whether this interface could be grown. Other faces, endings or oxygen contents can give very different values."], "substrate": {"formula": "Al2O3", "space_group": "R-3c", "lattice_lengths_A": [4.749, 4.749, 12.952], "face": "(0001)", "cells_in_the_ending": 1, "outer_planes_before_relaxing": "Al, O₃ at 0.8 Å, Al at 1.7 Å, Al at 2.2 Å", "on_the_relaxed_bare_face": "each element's outermost atom lies at a depth of 0.0 Å for Al and 0.2 Å for O", "hse06_gap_eV": 8.2, "r2scan_rvv10_gap_without_spin_orbit_coupling_eV": 7.18, "spin_orbit_coupling_included": false, "bare_ionisation_energy_eV": 7.6, "bare_electron_affinity_eV": -0.6}, "film": {"formula": "Zr5Si3", "space_group": "P6_3/mcm", "lattice_lengths_A": [7.985, 7.985, 5.552], "face": "(0001)", "cells_in_the_ending": 1, "outer_planes_before_relaxing": "Zr₂, Zr₃Si₃ at 1.4 Å, Zr₂ at 2.8 Å", "on_the_relaxed_bare_face": "each element's outermost atom lies at a depth of 0.0 Å for Zr and 1.2 Å for Si", "note": "The lattice lengths are the unstrained crystal's, and the bare levels the strained film's.", "bare_work_function_eV": 2.99}, "fit": "1 cell of Zr₅Si₃(0001) on 3 of Al₂O₃(0001), with [11-20] along [10-10], in 58.6 Å² and 160 atoms; the film is strained by +3.0% and +3.0% in the plane and −1.6% along its normal", "values": {"electron_barrier_eV": 3.63, "hole_barrier_eV": 4.57, "work_of_separation_J_per_m2": 2.81, "shortest_distance_across_A": 2.27, "interface_dipole_eV": -0.04}, "standard_errors": {}, "definitions": {"electron_barrier_eV": "The substrate's conduction edge less the Fermi level.", "hole_barrier_eV": "The Fermi level less the substrate's valence edge.", "work_of_separation_J_per_m2": "The energy to part the interface into two relaxed slabs, with the film still strained.", "shortest_distance_across_A": "The shortest distance between an atom of the substrate and one of the film.", "interface_dipole_eV": "How far joining raises the film's levels against the substrate's, from where a common vacuum level puts them."}, "search": ["the learned potential PET-MAD, with D3's dispersion, relaxed 64 placings of 3 pairs of endings, and has a work of separation of 2.83 J/m² for this one", "Al₂O₃ ends, before relaxing and in one cell of its face, in Al, O₃ at 0.8 Å, Al at 1.7 Å, Al at 2.2 Å", "Zr₅Si₃ ends, before relaxing and in one cell of its face, in Zr₂, Zr₃Si₃ at 1.4 Å, Zr₂ at 2.8 Å"], "other_endings": ["in the same DFT with Zr₅Si₃ ending in Zr, Zr₃Si₃ at 1.4 Å, Zr₂ at 2.8 Å (the cut goes through a plane of Zr₂, and leaves it partly filled, with Zr), which ranks 0.62 J/m² behind: electron barrier 4.39 eV, hole barrier 3.80 eV, dipole −0.61 eV and work of separation 2.22 J/m², with a bare work function of 3.19 eV for Zr₅Si₃ and Zr–O nearest across (its joined cell's furthest atom, of Al, moved 0.28 Å)", "in the same DFT with Zr₅Si₃ ending in Zr₃Si₃, Zr₂ at 1.4 Å, Zr₃Si₃ at 2.8 Å, which ranks 0.73 J/m² behind: electron barrier 3.41 eV, hole barrier 4.79 eV, dipole +1.28 eV and work of separation 2.07 J/m², with a bare work function of 4.10 eV for Zr₅Si₃ and Si–Al nearest across (its joined cell's furthest atom, of Zr, moved 0.55 Å)"], "bonding": "shortest distance across 2.27 Å (Zr–O, the film's atom first); contacts within 1.17 times their covalent radii and 0.7 Å of both atoms' shortest: Zr–O 10.2 per nm² at 2.27–2.29 Å, Si–Al 5.1 per nm² at 2.53 Å, Zr–Al 3.4 per nm² at 2.97 Å", "structure": {"cell_A": [[0.0, 8.226, 0.0], [-7.124, -4.113, 0.0], [0.0, 0.0, 43.2]], "symbols": "Al O O O Al Al O O O Al Al O O O Al Al O O O Al Al O O O Al Al O O O Al Al O O O Al Al O O O Al Al O O O Al Al O O O Al Al O O O Al Al O O O Al Al O O O Al Al O O O Al Al O O O Al Al O O O Al Al O O O Al Al O O O Al Al O O O Al Al O O O Al Al O O O Al Al O O O Al Al O O O Al Al O O O Al Zr Zr Zr Si Si Si Zr Zr Zr Zr Zr Si Si Si Zr Zr Zr Zr Zr Si Si Si Zr Zr Zr Zr Zr Si Si Si Zr Zr Zr Zr Zr Si Si Si Zr Zr", "substrate_atoms": 120, "positions_from_the_learned_potential_A": [[-4.75, 2.74, 6.96], [-3.95, 1.27, 7.16], [-3.87, 4.17, 7.16], [-1.68, 2.78, 7.16], [-2.37, 1.37, 8.04], [-7.12, 4.11, 8.3], [-3.11, 0.09, 9.3], [-0.9, 1.37, 9.3], [-3.11, 2.65, 9.3], [-4.75, 2.74, 10.18], [-2.37, 1.37, 10.63], [-4.02, 4.0, 11.48], [-6.2, 2.74, 11.48], [-4.02, 1.48, 11.48], [-2.37, 4.11, 12.32], [-4.75, 2.74, 12.8], [-3.1, 2.85, 13.64], [-5.67, 4.11, 13.64], [-0.73, 1.26, 13.64], [-2.37, 1.37, 14.48], [-4.75, 0.0, 14.96], [-1.65, 2.63, 15.8], [-3.83, 1.37, 15.8], [-1.65, 0.11, 15.8], [-4.75, 2.74, 16.64], [-2.37, 1.37, 17.12], [-5.48, 1.48, 17.96], [-3.29, 2.74, 17.96], [-5.48, 4.0, 17.96], [-2.37, 4.11, 18.78], [-4.73, 2.74, 19.27], [-4.02, 1.27, 20.14], [-3.83, 4.13, 20.1], [-1.64, 2.84, 20.14], [-2.37, 1.37, 21.14], [-4.76, -0.01, 21.39], [-3.22, 0.12, 22.29], [-0.86, 1.27, 22.29], [-3.04, 2.73, 22.29], [-4.66, 2.7, 22.91], [-7.12, -1.37, 6.96], [-6.32, -2.84, 7.16], [-6.25, 0.06, 7.16], [-4.05, -1.33, 7.16], [-4.75, 5.48, 8.04], [-2.37, 4.11, 8.3], [-5.49, 4.2, 9.3], [-3.27, 5.48, 9.3], [-5.49, -1.46, 9.3], [-7.12, -1.37, 10.18], [-4.75, -2.74, 10.63], [-6.4, -0.11, 11.48], [-1.45, 2.74, 11.48], [-6.4, -2.63, 11.48], [-4.75, -0.0, 12.32], [-7.12, -1.37, 12.8], [-5.48, -1.26, 13.64], [-0.92, 4.11, 13.64], [-3.1, 5.37, 13.64], [-4.75, 5.48, 14.48], [-7.12, 4.11, 14.96], [-4.02, -1.48, 15.8], [-6.2, -2.74, 15.8], [-4.02, 4.22, 15.8], [-0.0, 2.74, 16.64], [-4.75, 5.48, 17.12], [-0.73, 1.48, 17.96], [-5.67, -1.37, 17.96], [-0.73, 4.0, 17.96], [-4.75, 0.0, 18.78], [-0.01, 2.73, 19.27], [-6.38, -2.86, 20.1], [-6.22, 0.0, 20.12], [-4.04, -1.27, 20.1], [-4.75, -2.74, 20.97], [-7.11, 4.11, 21.39], [-5.47, 4.18, 22.25], [-3.26, 5.52, 22.25], [-5.52, -1.47, 22.25], [-0.08, 2.68, 22.91], [-2.37, -1.37, 6.96], [-1.57, 5.38, 7.16], [-1.5, 0.06, 7.16], [-6.43, 2.78, 7.16], [-7.12, 1.37, 8.04], [-4.75, -0.0, 8.3], [-0.74, 4.2, 9.3], [-5.65, 1.37, 9.3], [-0.74, 6.76, 9.3], [-2.37, 6.85, 10.18], [-0.0, 5.48, 10.63], [-1.65, -0.11, 11.48], [-3.83, -1.37, 11.48], [-1.65, 5.6, 11.48], [-0.0, 8.23, 12.32], [-2.37, 6.85, 12.8], [-0.73, 6.97, 13.64], [-3.29, -0.0, 13.64], [-5.48, 1.26, 13.64], [-0.0, 5.48, 14.48], [-2.37, 4.11, 14.96], [-6.4, 2.63, 15.8], [-1.45, 5.48, 15.8], [-6.4, 0.11, 15.8], [-2.37, 6.85, 16.64], [-7.12, 1.37, 17.12], [-3.1, 5.6, 17.96], [-0.92, 6.85, 17.96], [-3.1, -0.11, 17.96], [-0.0, 0.0, 18.78], [-2.38, -1.35, 19.27], [-1.64, 5.39, 20.12], [-1.47, -0.0, 20.14], [-6.39, 2.84, 20.12], [-7.12, 1.37, 20.98], [-2.38, 4.13, 21.39], [-0.76, 4.21, 22.28], [-5.64, 1.35, 22.28], [-0.72, 6.78, 22.28], [-2.39, -1.27, 22.92], [-0.59, 0.33, 36.2], [-2.37, 3.42, 36.2], [-4.17, 0.33, 36.2], [-5.08, 2.92, 36.24], [-2.37, 6.46, 36.23], [-6.78, -1.19, 36.24], [-7.12, 1.36, 35.18], [-4.75, 5.47, 35.18], [-4.19, 2.41, 33.57], [-2.37, -0.74, 33.57], [-0.55, 2.41, 33.57], [-6.72, 3.87, 33.64], [-2.37, 4.56, 33.64], [-5.14, -0.24, 33.64], [-4.74, 5.47, 32.27], [-7.12, 1.36, 32.27], [-0.55, 0.31, 30.88], [-2.36, 3.46, 30.88], [-4.19, 0.31, 30.88], [-5.12, 2.95, 30.88], [-2.37, 6.4, 30.88], [-6.73, -1.16, 30.88], [-7.12, 1.36, 29.52], [-4.74, 5.47, 29.51], [-4.19, 2.41, 28.12], [-2.37, -0.74, 28.12], [-0.54, 2.42, 28.12], [-6.73, 3.88, 28.16], [-2.37, 4.54, 28.16], [-5.12, -0.23, 28.16], [-4.74, 5.47, 26.8], [-7.11, 1.36, 26.81], [-0.55, 0.33, 25.61], [-2.38, 3.46, 25.6], [-4.17, 0.3, 25.6], [-5.19, 2.99, 25.38], [-2.36, 6.33, 25.39], [-6.67, -1.11, 25.39], [-7.12, 1.37, 24.02], [-4.74, 5.48, 24.0]], "relaxed_positions_A": [[-4.75, 2.74, 6.96], [-3.95, 1.27, 7.16], [-3.87, 4.17, 7.16], [-1.68, 2.78, 7.16], [-2.37, 1.37, 8.04], [-7.12, 4.11, 8.3], [-3.11, 0.09, 9.3], [-0.9, 1.37, 9.3], [-3.11, 2.65, 9.3], [-4.75, 2.74, 10.18], [-2.37, 1.37, 10.63], [-4.02, 4.0, 11.48], [-6.2, 2.74, 11.48], [-4.02, 1.48, 11.48], [-2.37, 4.11, 12.32], [-4.75, 2.74, 12.8], [-3.1, 2.85, 13.64], [-5.67, 4.11, 13.64], [-0.73, 1.26, 13.64], [-2.37, 1.37, 14.48], [-4.75, 0.0, 14.96], [-1.65, 2.63, 15.8], [-3.83, 1.37, 15.8], [-1.65, 0.11, 15.8], [-4.75, 2.74, 16.64], [-2.37, 1.37, 17.12], [-5.48, 1.48, 17.96], [-3.29, 2.74, 17.96], [-5.48, 4.0, 17.96], [-2.37, 4.11, 18.79], [-4.74, 2.74, 19.28], [-4.02, 1.27, 20.14], [-3.83, 4.13, 20.1], [-1.64, 2.84, 20.14], [-2.38, 1.37, 21.15], [-4.76, -0.01, 21.39], [-3.21, 0.11, 22.28], [-0.86, 1.27, 22.28], [-3.05, 2.73, 22.29], [-4.66, 2.7, 22.93], [-7.12, -1.37, 6.96], [-6.32, -2.84, 7.16], [-6.25, 0.06, 7.16], [-4.05, -1.33, 7.16], [-4.75, 5.48, 8.04], [-2.37, 4.11, 8.3], [-5.49, 4.2, 9.3], [-3.27, 5.48, 9.3], [-5.49, -1.46, 9.3], [-7.12, -1.37, 10.18], [-4.75, -2.74, 10.63], [-6.4, -0.11, 11.48], [-1.45, 2.74, 11.48], [-6.4, -2.63, 11.48], [-4.75, 0.0, 12.32], [-7.12, -1.37, 12.8], [-5.48, -1.26, 13.64], [-0.92, 4.11, 13.64], [-3.1, 5.37, 13.64], [-4.75, 5.48, 14.48], [-7.12, 4.11, 14.96], [-4.02, -1.48, 15.8], [-6.2, -2.74, 15.8], [-4.02, 4.22, 15.8], [0.0, 2.74, 16.64], [-4.75, 5.48, 17.12], [-0.73, 1.48, 17.96], [-5.67, -1.37, 17.96], [-0.73, 4.0, 17.96], [-4.75, 0.0, 18.79], [-0.01, 2.73, 19.28], [-6.38, -2.86, 20.1], [-6.22, 0.0, 20.13], [-4.04, -1.27, 20.1], [-4.75, -2.74, 20.98], [-7.11, 4.11, 21.39], [-5.47, 4.19, 22.26], [-3.26, 5.51, 22.26], [-5.51, -1.47, 22.25], [-0.08, 2.68, 22.93], [-2.37, -1.37, 6.96], [-1.57, 5.38, 7.16], [-1.5, 0.06, 7.16], [-6.43, 2.78, 7.16], [-7.12, 1.37, 8.04], [-4.75, -0.0, 8.3], [-0.74, 4.2, 9.3], [-5.65, 1.37, 9.3], [-0.74, 6.76, 9.3], [-2.37, 6.85, 10.18], [-0.0, 5.48, 10.63], [-1.65, -0.11, 11.48], [-3.83, -1.37, 11.48], [-1.65, 5.6, 11.48], [0.0, 8.23, 12.32], [-2.37, 6.85, 12.8], [-0.73, 6.97, 13.64], [-3.29, 0.0, 13.64], [-5.48, 1.26, 13.64], [0.0, 5.48, 14.48], [-2.37, 4.11, 14.96], [-6.4, 2.63, 15.8], [-1.45, 5.48, 15.8], [-6.4, 0.11, 15.8], [-2.37, 6.85, 16.64], [-7.12, 1.37, 17.12], [-3.1, 5.6, 17.96], [-0.92, 6.85, 17.96], [-3.1, -0.11, 17.96], [-0.0, 0.0, 18.79], [-2.38, -1.36, 19.28], [-1.64, 5.39, 20.13], [-1.47, -0.0, 20.14], [-6.39, 2.84, 20.13], [-7.12, 1.37, 21.0], [-2.38, 4.13, 21.39], [-0.77, 4.21, 22.3], [-5.64, 1.34, 22.3], [-0.72, 6.78, 22.3], [-2.39, -1.27, 22.93], [-0.58, 0.33, 36.24], [-2.36, 3.43, 36.24], [-4.16, 0.33, 36.24], [-5.07, 2.93, 36.28], [-2.37, 6.46, 36.27], [-6.78, -1.18, 36.28], [-7.12, 1.37, 35.22], [-4.74, 5.47, 35.22], [-4.18, 2.42, 33.61], [-2.36, -0.73, 33.61], [-0.55, 2.42, 33.61], [-6.71, 3.88, 33.68], [-2.36, 4.57, 33.68], [-5.14, -0.24, 33.68], [-4.74, 5.48, 32.31], [-7.11, 1.37, 32.31], [-0.54, 0.31, 30.92], [-2.36, 3.47, 30.92], [-4.19, 0.32, 30.92], [-5.12, 2.96, 30.92], [-2.36, 6.41, 30.92], [-6.73, -1.16, 30.92], [-7.11, 1.37, 29.56], [-4.74, 5.48, 29.56], [-4.18, 2.41, 28.16], [-2.35, -0.76, 28.14], [-0.53, 2.42, 28.14], [-6.72, 3.88, 28.18], [-2.36, 4.54, 28.19], [-5.11, -0.23, 28.19], [-4.73, 5.48, 26.84], [-7.11, 1.35, 26.84], [-0.57, 0.35, 25.57], [-2.37, 3.46, 25.6], [-4.16, 0.3, 25.58], [-5.2, 3.01, 25.38], [-2.36, 6.34, 25.39], [-6.66, -1.13, 25.38], [-7.13, 1.37, 24.02], [-4.74, 5.49, 24.0]], "largest_force_eV_per_A": 0.06}, "run_times": ["structure search with the learned potential PET-MAD and D3 (160 atoms): 533 s on 16 vCPUs (AMD EPYC).", "r²SCAN+rVV10 potentials and edges of a bulk crystal in our DFT code (10 atoms): 8 s on 16 vCPUs (AMD EPYC).", "HSE06 band edges of a bulk crystal in our DFT code (10 atoms): 20 s on 16 vCPUs (Intel Xeon).", "r²SCAN+rVV10 relaxation of a slab in our DFT code, 7 runs (40 to 160 atoms): 44 to 211 s each on 16 vCPUs (AMD EPYC, Intel Xeon).", "r²SCAN+rVV10 single point of a slab in our DFT code, 6 runs (40 to 160 atoms): 55 to 520 s each on 16 vCPUs (AMD EPYC, Intel Xeon).", "r²SCAN+rVV10 single point of a slab in our DFT code (160 atoms): 171 s on 60 vCPUs (Intel Xeon)."]}